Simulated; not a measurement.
{"formula": "K3LaGe2O7", "space_group": "P6_3/mmc", "property": "relaxed structure and formation energy", "method": {"name": "r²SCAN", "program": "dft", "known_error": "On oxides and halides in our tests, it missed measured formation enthalpies by 0.07 eV per atom and volumes by 1% on average. Its competing phases and elements may have used any of our builds. Put on one zero, their energies agreed within 0.13 meV per atom in nine of ten, but about one magnetic run in fifty ended in another state."}, "notes": ["A learned potential took the relaxation's first steps, and DFT finished it. No distortion of lower symmetry was looked for, except any that an order of spins or orbitals brings, so the crystal may be unstable against one.", "The hull is built from a list of measured and predicted phases of these elements, in the same method. Most of those were relaxed by a learned potential and then loosely by DFT, which in a few left the potential's cell as it was.", "A label such as K1 counts that element's sites, in the structure's order.", "The formation energy is relative to bcc K, double hcp La, diamond Ge and O₂ molecules.", "Our list of phases has no other structure of this formula, so none was compared.", "The gap in r²SCAN is typically 20 to 30% too narrow, by our tests."], "values": {"formation_energy_eV_per_atom": -2.297, "energy_above_hull_meV_per_atom": 8, "cohesive_energy_eV_per_atom": 4.92, "band_gap_eV": 3.87, "gap_is_direct": true, "least_direct_gap_eV": 3.87, "density_g_per_cm3": 3.5, "volume_Å3_per_atom": 18.74, "magnetic_order": "none", "dimensions_of_bonding": 3, "is_polar": false, "nearest_neighbours_Å": {"Ge–O": 1.74, "La–O": 2.38, "K–O": 2.97}, "neighbours": {"K1": "9 O (6 at 2.97 and 3 at 3.52 Å)", "K2": "9 O (6 at 3.06 and 3 at 3.18 Å)", "La": "6 O at 2.38 Å [LaO₆ octahedron, angles 86 to 94°]", "Ge": "4 O (3 at 1.74 and 1 at 1.76 Å) [GeO₄ tetrahedron]", "O1": "2 Ge at 1.76 Å (180° apart) and 3 K at 3.52 Å", "O2": "1 Ge at 1.74 Å, 1 La at 2.38 Å and 4 K (1 at 2.97, 2 at 3.06 and 1 at 3.18 Å)"}, "shortest_distances_of_other_pairs_Å": {"K–Ge": 3.26, "Ge–Ge": 3.52, "K–La": 3.73}, "lowest_mixture_of_other_formulas": [{"formula": "KLaGeO4", "space_group": "Pnma", "share_of_atoms": 0.538, "formation_energy_eV_per_atom": -2.623, "structure_is_by_analogy": true}, {"formula": "K2GeO3", "space_group": "Cmce", "share_of_atoms": 0.462, "formation_energy_eV_per_atom": -1.932, "structure_is_by_analogy": true}], "energy_above_that_mixture_meV_per_atom": 8}, "structure": {"cell": {"a": 6.095, "c": 15.143}, "sites": [["K", "2b", 0, 0, 0.25], ["K", "4f", "1/3", "2/3", 0.5819], ["La", "2a", 0, 0, 0], ["Ge", "4f", "1/3", "2/3", 0.1337], ["O", "2c", "1/3", "2/3", 0.25], ["O", "12k", 0.1769, 0.3538, 0.0972]], "relaxed_in": "r²SCAN", "before_relaxation": {"source": "a guess, made by putting other elements into another crystal's structure, and relaxing or resizing it with learned potentials", "space_group": "P6_3/mmc", "cell": {"a": 6.087, "c": 15.13}, "sites": [["K", "2b", 0, 0, 0.25], ["K", "4f", "1/3", "2/3", 0.584], ["La", "2a", 0, 0, 0], ["Ge", "4f", "1/3", "2/3", 0.1335], ["O", "2c", "1/3", "2/3", 0.25], ["O", "12k", 0.1764, 0.3528, 0.0976]]}}, "notes_on_the_results": {"notes": ["Through its 6 O, La shares corners with 6 Ge. Through its 4 O, Ge shares corners with 3 La and 1 Ge (Ge–O–Ge 180°). That count leaves out K.", "The relaxed crystal is itself among the listed phases, one built by analogy with a form of K₃LuSi₂O₇.", "No moments survive from a start with parallel spins.", "The band gap is direct, at Γ."]}, "run_times": {"relaxation_and_ground_state": ["The learned potential PET-MAD, first guess at the structure, which DFT may not use (26 atoms): 18 s on 4 vCPUs (AMD EPYC).", "r²SCAN single point, 2 runs (26 atoms): 19 s (108 k-points) and 37 s (32 k-points, spin-polarised) on 4 vCPUs (Intel Xeon).", "r²SCAN relaxation (26 atoms, 32 k-points, 6 steps): 15 s on 16 vCPUs (Intel Xeon).", "r²SCAN single point with band energies (26 atoms, 32 k-points, bands at 40 k-points): 7 s on 16 vCPUs (AMD EPYC).", "r²SCAN single point with band energies (26 atoms, 32 k-points, bands at 3 k-points): 15 s on 4 vCPUs (Intel Xeon).", "Together these used 12 vCPU-minutes."]}}